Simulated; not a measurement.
{"series": "Adsorption of compounds of Pt on hydroxylated α-Al₂O₃(0001), with 15.3 bridging OH per nm²", "what_changes": "the ligands", "about": "These values are gathered from the members' own records, and the series may have further members that aren't given here. A pair of members is compared in the methods that have both. The methods disagree on it if two put it in opposite orders, each by more than any stated margin, and it's otherwise too close to tell if one is within that margin. Signs are counted likewise. A percentage is null where the mean size is within the margin. Agreement between methods doesn't show that they're right.", "quantities": [{"quantity": "adsorption energy, in eV", "methods_and_checks": ["Plane-wave PAW DFT, with one adsorbate in a periodic slab's cell. A learned potential proposed the poses, r²SCAN+rVV10 relaxed the best, and the other functionals took its lowest structure, which they relaxed again on metals and left as it was elsewhere, so another form may be lower in them. Each value is for the lowest structure found in which the adsorbate stays whole, counted from the clean slab and the free adsorbate, and is negative for binding. A member that reacted in every start, or in effect in its lowest structure, is missing. Reactions weren't searched for and no barrier was calculated, so a member with no remark on a lower product may be only metastable too. Members can also differ in their cell, as each one's coverage shows, and unlike surfaces in their slab's thickness and in how fully they're ended."], "members": [{"member": "Pt(PF3)4", "note": "0.7 per nm²; no bond to the surface; its class is unchecked against measurements", "r²SCAN+rVV10": -0.78, "rev-vdW-DF2": -0.58, "RPBE-D3": -0.7, "HSE06-D3": -0.88, "ωB97M-V": -0.78}, {"member": "Pt(MeCp)Me3", "note": "0.7 per nm²; no bond to the surface; its class is unchecked against measurements", "r²SCAN+rVV10": -0.77, "rev-vdW-DF2": -0.66, "RPBE-D3": -0.84, "HSE06-D3": -0.9, "ωB97M-V": -0.84}, {"member": "PtMe2(cod)", "note": "0.7 per nm²; no bond to the surface; its class is unchecked against measurements", "r²SCAN+rVV10": -0.9, "rev-vdW-DF2": -0.77, "RPBE-D3": -0.99, "HSE06-D3": -1.03, "ωB97M-V": -0.98}, {"member": "Pt(acac)2", "note": "0.7 per nm²; hydrogen-bonded; its class is unchecked against measurements", "r²SCAN+rVV10": -1.63, "rev-vdW-DF2": -1.4, "RPBE-D3": -1.68, "HSE06-D3": -1.79, "ωB97M-V": -1.72}], "agreement": {"margin": 0.05, "all methods": {"on_each_member's_sign": {"agree": 4, "disagree": 0}, "on_each_pair's_order": {"agree": 5, "disagree": 0, "too_close_to_tell": 1}}, "rev-vdW-DF2 against r²SCAN+rVV10": {"on_each_member's_sign": {"agree": 4, "disagree": 0}, "on_each_pair's_order": {"agree": 5, "disagree": 0, "too_close_to_tell": 1}, "mean_difference": 0.168, "mean_absolute_difference_as_percent_of_the_mean_size": 16.4, "mean_absolute_difference_in_changes_between_members_as_percent_of_their_mean_size": 15.9}, "RPBE-D3 against r²SCAN+rVV10": {"on_each_member's_sign": {"agree": 4, "disagree": 0}, "on_each_pair's_order": {"agree": 5, "disagree": 0, "too_close_to_tell": 1}, "mean_difference": -0.0325, "mean_absolute_difference_as_percent_of_the_mean_size": 7.1, "mean_absolute_difference_in_changes_between_members_as_percent_of_their_mean_size": 19.6}, "HSE06-D3 against r²SCAN+rVV10": {"on_each_member's_sign": {"agree": 4, "disagree": 0}, "on_each_pair's_order": {"agree": 5, "disagree": 0, "too_close_to_tell": 1}, "mean_difference": -0.13, "mean_absolute_difference_as_percent_of_the_mean_size": 12.7, "mean_absolute_difference_in_changes_between_members_as_percent_of_their_mean_size": 6.7}, "ωB97M-V against r²SCAN+rVV10": {"on_each_member's_sign": {"agree": 4, "disagree": 0}, "on_each_pair's_order": {"agree": 5, "disagree": 0, "too_close_to_tell": 1}, "mean_difference": -0.06, "mean_absolute_difference_as_percent_of_the_mean_size": 5.9, "mean_absolute_difference_in_changes_between_members_as_percent_of_their_mean_size": 10.4}}}]}